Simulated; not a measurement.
{"series": "Adsorption of AlMe3 on monoclinic HfO₂(001)", "what_changes": "how the surface is ended", "about": "These values are gathered from the members' own records, and the series may have further members that aren't given here. A pair of members is compared in the methods that have both. The methods disagree on it if two put it in opposite orders, each by more than any stated margin, and it's otherwise too close to tell if one is within that margin. Signs are counted likewise. A percentage is null where the mean size is within the margin. Agreement between methods doesn't show that they're right.", "quantities": [{"quantity": "adsorption energy, in eV", "methods_and_checks": ["Plane-wave PAW DFT, with one adsorbate in a periodic slab's cell. A learned potential proposed the poses, r²SCAN+rVV10 relaxed the best, and the other functionals took its lowest structure, which they relaxed again on metals and left as it was elsewhere, so another form may be lower in them. Each value is for the lowest structure found in which the adsorbate stays whole, counted from the clean slab and the free adsorbate, and is negative for binding. A member that reacted in every start, or in effect in its lowest structure, is missing. Reactions weren't searched for and no barrier was calculated, so a member with no remark on a lower product may be only metastable too. Members can also differ in their cell, as each one's coverage shows, and unlike surfaces in their slab's thickness and in how fully they're ended."], "members": [{"member": "bare monoclinic HfO₂(001)", "note": "0.9 per nm²; C bonded to the surface's Hf at 2.43 Å; counted from a metastable form of the clean slab; counted from the monomer, though its vapour can be largely dimers; the search also met a lower product of a reaction, at -3.77 eV in r²SCAN+rVV10; its class is unchecked against measurements", "r²SCAN+rVV10": -2.42, "rev-vdW-DF2": -1.98, "RPBE-D3": -1.86, "HSE06-D3": -2.51, "ωB97M-V": -2.43}, {"member": "fluorinated monoclinic HfO₂(001), with 7.6 bridging F per nm²", "note": "0.9 per nm²; C bonded to the surface's Hf at 2.45 Å; counted from a metastable form of the clean slab; counted from the monomer, though its vapour can be largely dimers; its class is unchecked against measurements", "r²SCAN+rVV10": -1.77, "rev-vdW-DF2": -1.41, "RPBE-D3": -1.27, "HSE06-D3": -1.84, "ωB97M-V": -1.79}, {"member": "aminated monoclinic HfO₂(001), with 3.8 bridging NH₂ and 3.8 bridging OH per nm²", "note": "0.9 per nm²; Al bonded to the surface's O at 1.89 Å; counted from a metastable form of the clean slab; counted from the monomer, though its vapour can be largely dimers; its class is unchecked against measurements", "r²SCAN+rVV10": -1.62, "rev-vdW-DF2": -1.3, "RPBE-D3": -1.33, "HSE06-D3": -1.73, "ωB97M-V": -1.66}, {"member": "hydroxylated monoclinic HfO₂(001), with 7.6 bridging OH per nm²", "note": "0.9 per nm²; Al bonded to the surface's O at 1.84 Å; counted from the monomer, though its vapour can be largely dimers; its class is unchecked against measurements", "r²SCAN+rVV10": -1.81, "rev-vdW-DF2": -1.46, "RPBE-D3": -1.35, "HSE06-D3": -1.9, "ωB97M-V": -1.82}], "agreement": {"margin": 0.05, "all methods": {"on_each_member's_sign": {"agree": 4, "disagree": 0}, "on_each_pair's_order": {"agree": 3, "disagree": 1, "too_close_to_tell": 2}}, "rev-vdW-DF2 against r²SCAN+rVV10": {"on_each_member's_sign": {"agree": 4, "disagree": 0}, "on_each_pair's_order": {"agree": 5, "disagree": 0, "too_close_to_tell": 1}, "mean_difference": 0.368, "mean_absolute_difference_as_percent_of_the_mean_size": 19.3, "mean_absolute_difference_in_changes_between_members_as_percent_of_their_mean_size": 15.2}, "RPBE-D3 against r²SCAN+rVV10": {"on_each_member's_sign": {"agree": 4, "disagree": 0}, "on_each_pair's_order": {"agree": 3, "disagree": 1, "too_close_to_tell": 2}, "mean_difference": 0.452, "mean_absolute_difference_as_percent_of_the_mean_size": 23.8, "mean_absolute_difference_in_changes_between_members_as_percent_of_their_mean_size": 34.8}, "HSE06-D3 against r²SCAN+rVV10": {"on_each_member's_sign": {"agree": 4, "disagree": 0}, "on_each_pair's_order": {"agree": 5, "disagree": 0, "too_close_to_tell": 1}, "mean_difference": -0.09, "mean_absolute_difference_as_percent_of_the_mean_size": 4.7, "mean_absolute_difference_in_changes_between_members_as_percent_of_their_mean_size": 4.9}, "ωB97M-V against r²SCAN+rVV10": {"on_each_member's_sign": {"agree": 4, "disagree": 0}, "on_each_pair's_order": {"agree": 5, "disagree": 0, "too_close_to_tell": 1}, "mean_difference": -0.02, "mean_absolute_difference_as_percent_of_the_mean_size": 1.0, "mean_absolute_difference_in_changes_between_members_as_percent_of_their_mean_size": 4.1}}}]}